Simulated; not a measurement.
{"material": "P6₃/m Nb₃Se₄(10-10) on I-42d SiO₂(001)", "family": "metals on semiconductors and insulators", "design": {"substrate": "SiO2 I-42d", "film": "Nb3Se4", "fit": 1}, "method": "One abrupt interface between two stoichiometric slabs in vacuum, at 0 K, with the film strained to the substrate. Indices are on the axes of each space group's standard setting. Each crystal was relaxed beforehand in r²SCAN+rVV10 in VASP. The learned potential PET-MAD ranked its faces and endings, and with D3 chose the arrangement, and but for magnetic metals and some other magnets set the film's thinning and inner displacements and each slab's far face, which DFT holds as they are. r²SCAN+rVV10 in our DFT code (PAW, 480 eV, dipole correction) relaxed up to 6 Å on each side of the interface, and the same atoms of each slab alone, for up to three pairs of endings. The values are those of the pair with the highest work of separation less the cost of its two cuts, which is the potential's less what the bare slabs gain in DFT. Band edges are those of the unstrained bulk crystals in HSE06, plus any spin–orbit shift from r²SCAN in VASP, lined up by the atoms' potentials in each slab's middle, and followed to the interface along any field there.", "check_against_measurements": {"summary": "The barriers were compared with published measurements on 249 pairs, whatever face was measured and with a pair's two barriers related by its measured gap, and were 0.45 eV off for electrons and 0.53 for holes (root mean square), with the largest misses on wide gaps. Their differences between two substrates under one metal beat predicting none, though for electrons only narrowly without the gaps of over 5 eV, but those between two metals on one substrate didn't: they were 0.44 eV off against 0.38, though 70% of those measured at 0.2 eV or more had the right sign. The works were compared with those of 62 pairs, mostly from liquid drops on ceramics or glass and then raised by 28% (the median by which the solid metals' calculated surface energies exceed their liquids' measured surface tensions), and were 0.76 J/m² too high on average, most of all on nitrides, SiC and diamond, and their differences were worse than predicting none (1.04 against 0.54 J/m²). The dipole is unchecked. Where two metals' barriers were calculated to differ by 0.65 eV or more, the measured difference was typically a third of that, so a ranking of metals is the calculation's, and may not hold in real contacts. The 25 electron barriers that were calculated at 0.6 eV or less, with 1.5 eV or more for holes, were 0.5 eV too low on average. About a fifth of the library was added after this comparison: most of its magnets, ordered alloys and semimetals, every crystal of over 24 atoms, and those with Pr, Nd or a noble gas. Eleven electron barriers with those metals, seven of them Cr's, were then 0.77 eV off, or 0.43 without Cr on BN, which was 2.2 eV too low. Three more were stopped unfinished.", "properties": {"electron barrier": {"bar": "missed, with an error in a change of substrate of 0.63 eV, against a bar of 0.40 and 1.31 for predicting no change", "least_change_taken_as_resolved": "0.65 eV"}, "hole barrier": {"bar": "missed, with an error in a change of substrate of 0.80 eV, against a bar of 0.40 and 1.71 for predicting no change", "least_change_taken_as_resolved": "0.8 eV"}}, "failed": {"a barrier's change between two metals on one substrate": "an error of 0.44 eV, against a bar of 0.40 and 0.38 for predicting no change", "work of separation": "an error in a change of 1.04 J/m², against a bar of 0.45 and 0.54 for predicting no change"}}, "known_limit": "Against measurements of liquid metals on crystals with a gap, this method's works of separation did worse than predicting no change. They are those of ideal, clean faces, and can be many times the measured ones, above all on diamond, SiC and nitrides. Our DFT code often warns that a k-mesh, which is shifted off Γ, lacks the crystal's symmetry. For 107 bulk crystals with that warning, the HSE06 gaps were within 0.1 eV of VASP's. Its effect on the slabs is untested.", "warnings": ["Nothing tests how far the two crystals would react in time, or whether this interface could be grown. Other faces, endings or oxygen contents can give very different values."], "caution": "Some of these results are doubtful; see the notes after them.", "substrate": {"formula": "SiO2", "space_group": "I-42d", "lattice_lengths_A": [4.886, 4.886, 7.298], "face": "(001)", "cells_in_the_ending": 1, "outer_planes_before_relaxing": "O, Si at 0.9 Å, O₂ at 1.8 Å, Si at 2.7 Å (the cut goes through a plane of O₂, and leaves it partly filled, with O)", "on_the_relaxed_bare_face": "each element's outermost atom lies at a depth of 0.0 Å for O and 1.4 Å for Si", "hse06_gap_eV": 7.83, "r2scan_rvv10_gap_without_spin_orbit_coupling_eV": 6.53, "spin_orbit_coupling_included": false, "bare_ionisation_energy_eV": 12.65, "bare_electron_affinity_eV": 4.82}, "film": {"formula": "Nb3Se4", "space_group": "P6_3/m", "lattice_lengths_A": [10.063, 10.063, 3.47], "face": "(10-10)", "cells_in_the_ending": 1, "outer_planes_before_relaxing": "Nb, Se at 0.4 Å, Se at 1.5 Å, Nb at 1.9 Å", "on_the_relaxed_bare_face": "each element's outermost atom lies at a depth of 0.0 Å for Nb and 0.2 Å for Se", "note": "The lattice lengths are the unstrained crystal's, and the bare levels the strained film's.", "bare_work_function_eV": 3.64}, "fit": "2 cells of Nb₃Se₄(10-10) on 3 of SiO₂(001), with [0001] along [110], in 71.6 Å² and 146 atoms; the film is strained by +3.0% and −0.4% in the plane and −0.6% along its normal", "values": {"electron_barrier_eV": 3.4, "hole_barrier_eV": 4.43, "work_of_separation_J_per_m2": 1.44, "shortest_distance_across_A": 2.28, "interface_dipole_eV": -4.57}, "standard_errors": {}, "definitions": {"electron_barrier_eV": "The substrate's conduction edge less the Fermi level.", "hole_barrier_eV": "The Fermi level less the substrate's valence edge.", "work_of_separation_J_per_m2": "The energy to part the interface into two relaxed slabs, with the film still strained.", "shortest_distance_across_A": "The shortest distance between an atom of the substrate and one of the film.", "interface_dipole_eV": "How far joining raises the film's levels against the substrate's, from where a common vacuum level puts them."}, "search": ["the learned potential PET-MAD, with D3's dispersion, relaxed 64 placings of 2 pairs of endings, and has a work of separation of 1.57 J/m² for this one", "SiO₂ ends, before relaxing and in one cell of its face, in O, Si at 0.9 Å, O₂ at 1.8 Å, Si at 2.7 Å (the cut goes through a plane of O₂, and leaves it partly filled, with O)", "Nb₃Se₄ ends, before relaxing and in one cell of its face, in Nb, Se at 0.4 Å, Se at 1.5 Å, Nb at 1.9 Å"], "other_endings": ["in the same DFT with Nb₃Se₄ ending in Se, Se₂ at 0.5 Å, Nb at 0.9 Å, Nb₂ at 1.9 Å, which ranks 0.58 J/m² behind: electron barrier 3.72 eV, hole barrier 4.10 eV, dipole −3.53 eV and work of separation 0.85 J/m², with a bare work function of 5.01 eV for Nb₃Se₄ and Nb–O nearest across (its joined cell's furthest atom, of O, moved 1.69 Å; less sure, for states deep in a bare slab's gap, a rearranged joined cell and a rearranged bare slab)"], "bonding": "shortest distance across 2.28 Å (Nb–O, the film's atom first); contacts within 1.17 times their covalent radii and 0.7 Å of both atoms' shortest: Nb–O 5.6 per nm² at 2.28–2.60 Å, Se–Si 1.4 per nm² at 2.33 Å, Nb–Si 4.2 per nm² at 2.70–2.92 Å", "structure": {"cell_A": [[4.886, 4.886, 0.0], [-9.771, 4.886, 0.0], [0.0, 0.0, 48.0]], "symbols": "O Si O O Si O O Si O O Si O O Si O O Si O O Si O O Si O O Si O O Si O O Si O O Si O O Si O O Si O O Si O O Si O O Si O O Si O O Si O O Si O O Si O O Si O O Si O O Si O O Si O O Si O O Si O O Si O O Si O O Si O Se Se Se Nb Nb Nb Nb Se Se Se Nb Se Se Nb Se Se Se Nb Nb Nb Nb Se Se Se Nb Se Se Nb Se Se Se Nb Nb Nb Nb Se Se Se Nb Se Se Nb Se Se Se Nb Nb Nb Nb Se Se Se Nb Se Se Nb", "substrate_atoms": 90, "positions_from_the_learned_potential_A": [[-2.71, 8.05, 6.92], [-7.09, 4.27, 7.8], [-5.57, 4.53, 8.22], [-3.1, 5.3, 8.66], [-4.55, 5.08, 9.34], [-0.26, 6.45, 9.96], [-4.33, 8.88, 10.52], [-4.83, 7.49, 11.15], [-3.69, 6.84, 12.08], [-1.26, 7.82, 12.02], [-2.44, 7.33, 12.98], [-2.97, 8.55, 13.9], [-1.92, 6.11, 13.9], [-7.33, 4.89, 14.81], [-6.11, 4.36, 15.72], [-3.66, 5.41, 15.72], [-4.89, 4.89, 16.63], [-0.53, 6.11, 17.55], [-4.36, 8.55, 17.55], [-4.89, 7.33, 18.46], [-3.67, 6.9, 19.42], [-6.1, 3.09, 19.31], [-2.41, 7.47, 20.25], [-2.86, 8.6, 21.31], [-1.79, 6.22, 21.05], [-7.17, 4.94, 22.2], [-5.83, 4.41, 22.99], [-3.25, 5.17, 22.94], [-4.39, 4.25, 23.64], [0.19, 0.28, 25.62], [2.18, 3.16, 6.92], [2.69, 4.27, 7.8], [4.2, 4.53, 8.22], [-7.98, 5.3, 8.66], [-9.44, 5.08, 9.34], [-5.14, 6.45, 9.96], [0.55, 4.0, 10.52], [0.06, 2.61, 11.15], [1.2, 1.95, 12.08], [-6.14, 7.82, 12.02], [-7.33, 7.33, 12.98], [1.92, 3.66, 13.9], [-6.8, 6.11, 13.9], [2.44, 4.89, 14.81], [3.66, 4.36, 15.72], [-8.55, 5.41, 15.72], [0.0, 0.0, 16.63], [-5.41, 6.11, 17.55], [0.53, 3.66, 17.55], [0.0, 2.44, 18.46], [1.22, 2.03, 19.45], [-6.1, 7.88, 19.35], [-7.27, 7.36, 20.33], [2.17, 3.66, 21.38], [-6.71, 6.1, 21.19], [2.52, 4.88, 22.37], [3.9, 4.8, 23.18], [-8.25, 5.48, 23.24], [0.13, 0.68, 24.14], [-0.33, 2.35, 23.97], [-2.71, 3.16, 6.92], [-2.2, 4.27, 7.8], [-0.68, 4.53, 8.22], [1.79, 5.3, 8.66], [0.33, 5.08, 9.34], [-0.26, 1.56, 9.96], [-4.33, 4.0, 10.52], [-4.83, 2.61, 11.15], [-3.69, 1.95, 12.08], [-1.26, 2.93, 12.02], [-2.44, 2.44, 12.98], [-2.97, 3.66, 13.9], [-1.92, 1.22, 13.9], [-2.44, 4.89, 14.81], [-1.22, 4.36, 15.72], [1.22, 5.41, 15.72], [-0.0, 4.89, 16.63], [-0.53, 1.22, 17.55], [-4.36, 3.66, 17.55], [0.0, 7.33, 18.46], [1.17, 6.67, 19.34], [-1.24, 2.76, 19.45], [-2.56, 2.38, 20.28], [-3.11, 3.82, 20.8], [-2.38, 1.38, 21.53], [-2.25, 4.85, 21.69], [-0.88, 4.11, 22.13], [1.29, 4.73, 23.52], [-0.19, 3.93, 23.58], [-3.81, 2.76, 23.94], [-0.34, 1.57, 41.08], [-3.81, 2.6, 40.73], [-6.48, 5.28, 40.58], [-3.95, 5.2, 40.02], [3.77, 4.79, 39.3], [-1.56, 2.8, 39.17], [-5.95, 4.74, 38.06], [-3.37, 4.6, 37.63], [-6.22, 7.46, 37.77], [2.57, 6.0, 37.36], [4.23, 4.35, 35.79], [-6.19, 4.96, 35.37], [-0.33, 1.57, 34.33], [-5.85, 7.07, 33.92], [-4.16, 5.36, 32.45], [-5.1, 8.77, 31.93], [-3.06, 1.84, 31.91], [-0.49, 1.72, 31.56], [-4.92, 3.68, 30.64], [-5.29, 6.52, 30.41], [2.52, 6.05, 29.48], [0.19, 1.03, 29.13], [-2.63, 3.87, 29.14], [-6.07, 4.82, 28.62], [-4.36, 3.11, 27.25], [-2.48, 1.34, 26.68], [-4.13, 5.22, 25.76], [-2.12, 3.48, 25.32], [2.11, 4.02, 41.08], [-1.37, 5.05, 40.73], [-4.04, 7.73, 40.58], [-1.51, 7.64, 40.02], [1.33, 2.35, 39.3], [0.88, 5.24, 39.17], [-3.51, 7.18, 38.06], [-0.93, 7.05, 37.63], [-8.67, 5.02, 37.77], [0.12, 3.56, 37.36], [1.78, 1.9, 35.79], [-3.75, 7.4, 35.37], [2.12, 4.01, 34.33], [-8.3, 4.63, 33.92], [-1.72, 7.8, 32.45], [-7.55, 6.33, 31.93], [-0.62, 4.29, 31.91], [1.95, 4.16, 31.56], [-2.47, 6.12, 30.64], [-7.76, 4.06, 30.41], [0.09, 3.6, 29.5], [2.65, 3.48, 29.15], [-0.21, 6.29, 29.15], [-3.62, 7.27, 28.6], [-1.88, 5.58, 27.14], [-0.01, 3.83, 26.76], [-1.58, 7.67, 25.73], [0.26, 6.0, 25.23]], "relaxed_positions_A": [[-2.71, 8.05, 6.92], [-7.09, 4.27, 7.8], [-5.57, 4.53, 8.22], [-3.1, 5.3, 8.66], [-4.55, 5.08, 9.34], [-0.26, 6.45, 9.96], [-4.33, 8.88, 10.52], [-4.83, 7.49, 11.15], [-3.69, 6.84, 12.08], [-1.26, 7.82, 12.02], [-2.44, 7.33, 12.98], [-2.97, 8.55, 13.9], [-1.92, 6.11, 13.9], [-7.33, 4.89, 14.81], [-6.11, 4.36, 15.72], [-3.66, 5.41, 15.72], [-4.89, 4.89, 16.63], [-0.53, 6.11, 17.55], [-4.36, 8.55, 17.55], [-4.89, 7.33, 18.46], [-3.66, 6.9, 19.41], [-6.1, 3.1, 19.3], [-2.41, 7.46, 20.26], [-2.84, 8.58, 21.32], [-1.78, 6.19, 21.02], [-7.15, 4.93, 22.21], [-5.81, 4.41, 23.01], [-3.27, 5.2, 22.92], [-4.37, 4.28, 23.69], [0.19, 0.28, 25.59], [2.18, 3.16, 6.92], [2.69, 4.27, 7.8], [4.2, 4.53, 8.22], [-7.98, 5.3, 8.66], [-9.44, 5.08, 9.34], [-5.14, 6.45, 9.96], [0.55, 4.0, 10.52], [0.06, 2.61, 11.15], [1.2, 1.95, 12.08], [-6.14, 7.82, 12.02], [-7.33, 7.33, 12.98], [1.92, 3.66, 13.9], [-6.8, 6.11, 13.9], [2.44, 4.89, 14.81], [3.66, 4.36, 15.72], [-8.55, 5.41, 15.72], [0.0, 0.0, 16.63], [-5.41, 6.11, 17.55], [0.53, 3.66, 17.55], [0.0, 2.44, 18.46], [1.22, 2.02, 19.45], [-6.11, 7.88, 19.34], [-7.26, 7.34, 20.34], [2.17, 3.65, 21.38], [-6.69, 6.08, 21.17], [2.51, 4.88, 22.36], [3.88, 4.82, 23.16], [-8.25, 5.48, 23.21], [0.14, 0.7, 24.11], [-0.29, 2.36, 23.95], [-2.71, 3.16, 6.92], [-2.2, 4.27, 7.8], [-0.68, 4.53, 8.22], [1.79, 5.3, 8.66], [0.33, 5.08, 9.34], [-0.26, 1.56, 9.96], [-4.33, 4.0, 10.52], [-4.83, 2.61, 11.15], [-3.69, 1.95, 12.08], [-1.26, 2.93, 12.02], [-2.44, 2.44, 12.98], [-2.97, 3.66, 13.9], [-1.92, 1.22, 13.9], [-2.44, 4.89, 14.81], [-1.22, 4.36, 15.72], [1.22, 5.41, 15.72], [0.0, 4.89, 16.63], [-0.53, 1.22, 17.55], [-4.36, 3.66, 17.55], [0.0, 7.33, 18.46], [1.18, 6.67, 19.32], [-1.24, 2.77, 19.43], [-2.56, 2.39, 20.27], [-3.13, 3.82, 20.78], [-2.39, 1.37, 21.5], [-2.28, 4.84, 21.69], [-0.91, 4.08, 22.11], [1.25, 4.75, 23.48], [-0.21, 3.94, 23.57], [-3.78, 2.78, 23.94], [-0.33, 1.57, 41.11], [-3.8, 2.61, 40.76], [-6.48, 5.28, 40.61], [-3.94, 5.2, 40.05], [3.78, 4.79, 39.33], [-1.56, 2.8, 39.2], [-5.94, 4.74, 38.09], [-3.36, 4.6, 37.66], [-6.22, 7.46, 37.8], [2.57, 6.0, 37.38], [4.23, 4.35, 35.82], [-6.18, 4.96, 35.4], [-0.32, 1.57, 34.36], [-5.85, 7.07, 33.95], [-4.15, 5.36, 32.48], [-5.1, 8.77, 31.96], [-3.05, 1.84, 31.94], [-0.49, 1.72, 31.59], [-4.91, 3.68, 30.67], [-5.3, 6.53, 30.45], [2.5, 6.05, 29.5], [0.19, 1.04, 29.16], [-2.65, 3.89, 29.15], [-6.08, 4.84, 28.66], [-4.4, 3.1, 27.29], [-2.46, 1.33, 26.7], [-4.15, 5.25, 25.81], [-2.14, 3.47, 25.4], [2.11, 4.02, 41.11], [-1.36, 5.05, 40.76], [-4.03, 7.73, 40.61], [-1.5, 7.64, 40.05], [1.34, 2.35, 39.33], [0.89, 5.24, 39.2], [-3.5, 7.18, 38.09], [-0.92, 7.05, 37.66], [-8.66, 5.02, 37.8], [0.13, 3.56, 37.38], [1.79, 1.91, 35.82], [-3.74, 7.4, 35.4], [2.13, 4.01, 34.36], [-8.29, 4.63, 33.95], [-1.71, 7.81, 32.48], [-7.54, 6.33, 31.96], [-0.61, 4.29, 31.94], [1.96, 4.16, 31.59], [-2.46, 6.12, 30.67], [-7.76, 4.08, 30.45], [0.08, 3.62, 29.51], [2.65, 3.48, 29.18], [-0.21, 6.3, 29.17], [-3.61, 7.27, 28.64], [-1.87, 5.6, 27.16], [0.01, 3.84, 26.76], [-1.59, 7.69, 25.75], [0.29, 6.01, 25.27]], "largest_force_eV_per_A": 0.013}, "notes_on_the_results": {"warnings": ["Alone, the slab of SiO₂ has states deep in its gap, as a face that isn't fully reconstructed does. Its bare levels, the dipole and the work may therefore be far from a real surface's, and so may the line-up where the crystals hardly bond.", "The joined cell has rearranged, moving an atom of O in SiO₂ by 1.8 Å, and another search could end elsewhere.", "Alone, the slab of SiO₂ has rearranged, moving an atom of O by 2.3 Å. Its bare levels are that slab's, and the work is measured against it."]}, "run_times": ["structure search with the learned potential PET-MAD and D3 (146 atoms): 397 s on 16 vCPUs (Intel Xeon).", "r²SCAN+rVV10 potentials and edges of a bulk crystal in our DFT code (6 atoms): 6 s on 16 vCPUs (AMD EPYC).", "HSE06 band edges of a bulk crystal in our DFT code (6 atoms): 8 s on 16 vCPUs (AMD EPYC).", "r²SCAN+rVV10 relaxation of a slab in our DFT code, 5 runs (56 to 146 atoms): 53 to 654 s each on 16 vCPUs (AMD EPYC).", "r²SCAN+rVV10 single point of a slab in our DFT code, 5 runs (56 to 146 atoms): 69 to 654 s each on 16 vCPUs (AMD EPYC, Intel Xeon)."]}